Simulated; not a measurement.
{"formula": "Fr3RhF6", "space_group": "Fm-3m", "property": "effective masses", "method": {"name": "r²SCAN without spin–orbit coupling or phonons, as the bare bands' conductivity masses, averaged over each edge's carriers at 300 K", "program": "The DFT code and BoltzTraP2 26.3.1"}, "notes": ["The distance to the next band is the least at one k-point, among the states within 0.1 eV of the edge.", "Spin–orbit coupling on its heavy atoms can change the masses markedly.", "Spin–orbit coupling splits a degenerate valence top, and in our tests on nine cubic crystals made the holes' density-of-states mass 1.8 times lighter.", "Values are capped at 50 mₑ. A heavier mass is only rough, and the interpolation's noise can make it far too light.", "The remaining notes are on the crystal's structure and ground state.", "Nearly all the compounds of Fr from which the hull is built are copies of like elements' compounds, so a missing competing phase is likelier than usual.", "In our tests on compounds of Rh, Ir, Pd, Pt or Au with oxygen or a halogen, the gap in r²SCAN was typically 30 to 50% narrower than HSE06's, which may itself be too wide.", "With spin–orbit coupling a gap in r²SCAN is usually too narrow, so it needn't be nearer the real one than the gap without."], "caution": "Some of these results are doubtful; see the notes after them.", "structure": {"cell": {"a": 9.657}, "sites": [["Fr", "4a", 0, 0, 0], ["Fr", "8c", 0.25, 0.25, 0.25], ["Rh", "4b", 0.5, 0.5, 0.5], ["F", "24e", 0.2943, 0, 0]], "relaxed_in": "r²SCAN", "starting_structure": "a guess, made by putting other elements into another crystal's structure, with its cell estimated from like compounds, by learned potentials and a fit to DFT's volumes"}, "values": {"electron_mass_mₑ": 2.8, "electron_density_of_states_mass_mₑ": 11, "effective_density_of_conduction_states_at_300_K_per_cm3": 8.5e+20, "conduction_bottom_at": "X", "distance_to_the_next_conduction_band_eV": 0.0, "hole_mass_mₑ": "over 50", "hole_density_of_states_mass_mₑ": "over 50", "valence_top_at": "X", "distance_to_the_next_valence_band_eV": 0.0}, "ground_state": {"method": "r²SCAN", "program": "dft", "energy_above_hull_meV_per_atom": 0, "magnetic_order": "none"}, "notes_on_the_results": {"notes": ["Holes, whose edge lies at X: 59 mₑ in all directions. Their density-of-states mass, with all bands and valleys, is 61 mₑ. Two bands meet at the edge, to within 5 meV.", "With spin–orbit coupling the valence top is at L, so the holes' masses may differ from these."], "on_the_method": {"known_error": "We have no test on bands as narrow as its holes', whose masses depend strongly on the functional, and whose real carriers often hop as small polarons."}}, "run_times": {"this_property": ["r²SCAN single point with band energies, 3 runs (10 atoms, 4×4×4 k-mesh): from 6 s (bands at 1 k-point) to 18 s (bands at 84 k-points) on 4 vCPUs (AMD EPYC), summing to 32 s.", "r²SCAN single point with band energies, 3 runs (10 atoms, 4×4×4 k-mesh): from 10 s (bands at 320 k-points) to 16 s (bands at 245 k-points) on 16 vCPUs, summing to 36 s.", "BoltzTraP2, band interpolation and Boltzmann transport (10 atoms, 5 bands, 317 irreducible k-points): 6 s on 4 vCPUs (AMD EPYC).", "Together these used 12 vCPU-minutes."]}}